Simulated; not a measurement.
{"subject": "Diffusion of Ta along the Σ3 (111)[1-10] symmetric tilt boundary of Rh (fcc)", "series": ["Solutes and the host's own atoms diffusing along the Σ3 (111)[1-10] symmetric tilt boundary of Rh (fcc), in which the moving element changes", "Diffusion of Ta along grain boundaries of Rh (fcc), in which the boundary changes", "Diffusion of Ta along the Σ3 (111)[1-10] symmetric tilt boundary of metals, in which the host changes"], "method": "Plane-wave PAW r²SCAN, at a cutoff of 450 eV, with no spin–orbit coupling, zero-point energy, tunnelling or entropy. The periodic cell has 144 sites and one defect, 9.3 Å from its images. Its size is fixed, as are the atoms at its second boundary, 13.2 Å away. The perfect crystal's cell has 108 sites, and meshes that are about as dense. A learned potential proposed the defect's forms and the hops between them, some of several atoms at once, within about 4.5 Å of the boundary. An optimiser of ours then relaxed on r²SCAN's forces the forms that might be lowest, and the forms and saddles of the lowest routes, aiming at 0.03 eV/Å, on 6 k-points and with a Gaussian smearing of 0.25 eV. Those runs had no spin. Hops in which atoms pass from site to site in a ring round the cell were left out. Each relaxed hop was traced from end to end, in steps that move no atom by more than about 1 Å, so a short one may have no points but its ends and its top. No frequencies were calculated. Each energy is a single point on 30 k-points, with a search for lower electronic states, extrapolated from a smearing of 0.15 eV. There the program solves a few k-points and interpolates to the rest, and the search's trials take a coarser mesh. The other methods are such single points on r²SCAN's deciding structures, on 30 k-points, scaled to their own volume of Rh: PBEsol (360 eV, lengths × 0.9943) and RPBE (360 eV, lengths × 1.0142). Lengths, charges and moments are r²SCAN's. A route is a chain of hops that carries Ta on without end, at least partly along the named direction, and its migration barrier is its highest point over that defect's lowest form. A guest and its vacancy or extra atom travel together, within about half the cell's width, so routes on which they part are left out. Each activation energy counts from the lowest state in its own cell, so where the boundary binds the mover it can have a higher one than the crystal and still carry more. An activation energy adds the cost of forming that defect from the lowest state of Ta in the same cell, with the host's atoms taken from or given to the perfect crystal.", "known_errors": "In random cases without a gap, a second search, twice as hard and on another potential, changed the easiest direction's value by 0.03 eV on average (2% of the mean value), and by over 0.1 eV in 4 of 32, and the other direction's by 0.02 eV on average (1% of the mean value), and by over 0.1 eV in 3 of 32. In tests, mostly of metals' grain boundaries, a new search in a cell of about twice the area changed the easiest direction's value by 0.15 eV on average (8% of the mean value), and by over 0.1 eV in 7 of 12, and the other direction's by 0.13 eV on average (6% of the mean value), and by over 0.1 eV in 3 of 11. One ordered boundary or interface at 0 K isn't a real one, which is more disordered and has many routes.", "lab_check": "This sort missed its lab check, of activation energies in metals. Differences between guests in one metal were off by 0.41 eV, or 148% of their measured size. Differences between metals' self-diffusion were off by 0.50 eV, or 54% of their measured size. Most guests' measurements are of the triple product, which includes segregation, and were compared with the route's top over the guest in the perfect crystal. The median of three of our higher-energy boundaries stood for a polycrystal. Each was taken in its easiest direction, though a real polycrystal needs the harder ones too.", "clean_boundary": {"method": "r²SCAN", "crystal": "fcc", "sigma": 3, "disorientation_deg": 60.0, "energy_J_m2": 0.133, "excess_volume_A": 0.0, "work_of_separation_J_m2": 4.39, "roomiest_hole_radius_A": 1.9, "roomiest_hole_radius_in_the_bulk_A": 1.9, "repeat_in_coincidence_cells": 1, "found_by": "A search of 3,485 trials on interatomic potentials, ranked by the learned PET-MAD, varied the grains' slide, the boundary's number of atoms and its repeat, at the crystal's composition. r²SCAN relaxed the lowest candidates, and this is the lowest of those that ended soundly, or the simplest that ties with it."}, "in_the_perfect_crystal": [{"defect": "Ta on a site", "searched": {"PET-MAD": {"starts": 5, "forms": 1}, "r²SCAN": {"forms": 1}}, "forms": [{"form": "A", "Ta": {"neighbours_A": {"Rh": [2.69, 2.69, 2.69, 2.69, 2.69, 2.69, 2.69, 2.69, 2.69, 2.69, 2.69, 2.69]}, "next_atom_beyond_those_A": 3.8, "Voronoi_volume_A3": 13.7, "from_the_nearest_Rh_site_A": 0.0, "Bader_charge_e": 1.62}, "over_the_lowest_form_eV": {"r²SCAN": 0.0}}], "lowest_form_over_the_lowest_state_of_Ta_here_eV": {"r²SCAN": 0.0, "PBEsol": 0.0, "RPBE": 0.0}}, {"defect": "Ta in place of Rh, with one Rh vacancy", "searched": {"PET-MAD": {"starts": 20, "forms": 7, "paths": 21}, "r²SCAN": {"forms": 5, "paths": 2, "further_tops_looked_at": 3}}, "forms": [{"form": "A", "Ta": {"neighbours_A": {"Rh": [2.67, 2.67, 2.67, 2.67, 2.69, 2.69, 2.7, 2.7, 2.7, 2.71, 2.71, 2.74]}, "next_atom_beyond_those_A": 3.77, "Voronoi_volume_A3": 13.8, "from_the_nearest_Rh_site_A": 0.05, "Bader_charge_e": 1.63}, "emptiest_Rh_site_before_it_was_emptied": {"neighbours_A": {"Rh": [2.69, 2.69, 2.69, 2.69, 2.69, 2.69, 2.69, 2.69, 2.69, 2.69, 2.69, 2.69]}, "next_atom_beyond_those_A": 3.8, "Voronoi_volume_A3": 13.7}, "nearest_atom_to_that_site_now_A": 2.63, "Ta_to_that_A": 5.33, "over_the_lowest_form_eV": {"r²SCAN": 0.0}}, {"form": "B", "Ta": {"neighbours_A": {"Rh": [2.69, 2.69, 2.69, 2.69, 2.69, 2.69, 2.69, 2.69, 2.69, 2.69, 2.69, 2.69]}, "next_atom_beyond_those_A": 3.8, "Voronoi_volume_A3": 13.8, "from_the_nearest_Rh_site_A": 0.0, "Bader_charge_e": 1.63}, "emptiest_Rh_site_before_it_was_emptied": {"neighbours_A": {"Rh": [2.69, 2.69, 2.69, 2.69, 2.69, 2.69, 2.69, 2.69, 2.69, 2.69, 2.69, 2.69]}, "next_atom_beyond_those_A": 3.8, "Voronoi_volume_A3": 13.7}, "nearest_atom_to_that_site_now_A": 2.62, "Ta_to_that_A": 7.11, "over_the_lowest_form_eV": {"r²SCAN": 0.07}}, {"form": "C", "Ta": {"neighbours_A": {"Rh": [2.63, 2.63, 2.63, 2.63, 2.69, 2.69, 2.72, 2.72, 2.72, 2.72, 2.74]}, "next_atom_beyond_those_A": 3.7, "Voronoi_volume_A3": 14.8, "from_the_nearest_Rh_site_A": 0.08, "Bader_charge_e": 1.62}, "emptiest_Rh_site_before_it_was_emptied": {"neighbours_A": {"Rh": [2.69, 2.69, 2.69, 2.69, 2.69, 2.69, 2.69, 2.69, 2.69, 2.69, 2.69, 2.69]}, "next_atom_beyond_those_A": 3.8, "Voronoi_volume_A3": 13.7}, "nearest_atom_to_that_site_now_A": 2.6, "Ta_to_that_A": 2.6, "over_the_lowest_form_eV": {"r²SCAN": 0.15}}, {"form": "D", "Ta": {"neighbours_A": {"Rh": [2.68, 2.68, 2.68, 2.68, 2.69, 2.69, 2.69, 2.69, 2.69, 2.69, 2.71, 2.71]}, "next_atom_beyond_those_A": 3.79, "Voronoi_volume_A3": 13.8, "from_the_nearest_Rh_site_A": 0.0, "Bader_charge_e": 1.62}, "emptiest_Rh_site_before_it_was_emptied": {"neighbours_A": {"Rh": [2.69, 2.69, 2.69, 2.69, 2.69, 2.69, 2.69, 2.69, 2.69, 2.69, 2.69, 2.69]}, "next_atom_beyond_those_A": 3.8, "Voronoi_volume_A3": 13.7}, "nearest_atom_to_that_site_now_A": 2.64, "Ta_to_that_A": 4.65, "over_the_lowest_form_eV": {"r²SCAN": 0.18}}], "lowest_form_over_the_lowest_state_of_Ta_here_eV": {"r²SCAN": 1.7, "PBEsol": 1.94, "RPBE": 1.59}, "main_hops": [{"hop": 1, "between_forms": ["C", "C"], "atoms_that_move_A": [["Ta", 2.52]], "Ta_at_the_top": {"neighbours_A": {"Rh": [2.45, 2.45, 2.45, 2.45, 2.92, 2.92, 2.92, 2.92]}, "next_atom_beyond_those_A": 3.52, "Voronoi_volume_A3": 17.2, "Bader_charge_e": 1.61}, "top_over_its_two_ends_eV": {"r²SCAN": [1.72, 1.72]}, "top_over_the_lowest_form_eV": {"r²SCAN": 1.88}}, {"hop": 2, "between_forms": ["C", "D"], "atoms_that_move_A": [["Rh", 2.62]], "Rh_at_the_top": {"neighbours_A": {"Rh": [2.46, 2.47, 2.47, 2.47, 2.88, 2.89, 2.9, 2.93]}, "next_atom_beyond_those_A": 3.48, "Voronoi_volume_A3": 17.2, "Bader_charge_e": 0.06}, "top_over_its_two_ends_eV": {"r²SCAN": [1.86, 1.83]}, "top_over_the_lowest_form_eV": {"r²SCAN": 2.01}}], "lowest_route_in_any_direction": {"hops_in_a_repeat": 7, "repeat_A": 2.69, "highest_hop": 2, "migration_barrier_eV": {"r²SCAN": 2.01, "PBEsol": 2.12, "RPBE": 1.86}}}, {"defect": "Ta as an interstitial, or on a site beside an interstitial Rh atom", "not_calculated": "The learned potential put this defect's forms, and any routes that it found, over 1 eV above another's."}], "at_the_boundary": [{"defect": "Ta on a site", "searched": {"PET-MAD": {"starts": 15, "forms": 3}, "r²SCAN": {"forms": 3}}, "forms": [{"form": "A", "Ta": {"height_A": 2.16, "neighbours_A": {"Rh": [2.68, 2.68, 2.68, 2.68, 2.68, 2.68, 2.68, 2.68, 2.68, 2.71, 2.71, 2.71]}, "next_atom_beyond_those_A": 3.79, "Voronoi_volume_A3": 13.7, "from_the_nearest_Rh_site_A": 0.04, "Bader_charge_e": 1.62}, "over_the_lowest_form_eV": {"r²SCAN": 0.0}}, {"form": "B", "Ta": {"height_A": 0.0, "neighbours_A": {"Rh": [2.68, 2.68, 2.68, 2.68, 2.68, 2.69, 2.69, 2.69, 2.69, 2.69, 2.69, 2.69]}, "next_atom_beyond_those_A": 3.8, "Voronoi_volume_A3": 13.7, "from_the_nearest_Rh_site_A": 0.01, "Bader_charge_e": 1.61}, "over_the_lowest_form_eV": {"r²SCAN": 0.08}}], "lowest_form_over_the_lowest_state_of_Ta_here_eV": {"r²SCAN": 0.0, "PBEsol": 0.0, "RPBE": 0.0}}, {"defect": "Ta in place of Rh, with one Rh vacancy", "searched": {"PET-MAD": {"starts": 59, "forms": 31, "paths": 104}, "r²SCAN": {"forms": 5, "paths": 3, "further_tops_looked_at": 9}}, "forms": [{"form": "A", "Ta": {"height_A": 2.17, "neighbours_A": {"Rh": [2.68, 2.68, 2.68, 2.69, 2.69, 2.69, 2.7, 2.7, 2.7, 2.73, 2.73, 2.73]}, "next_atom_beyond_those_A": 3.78, "Voronoi_volume_A3": 13.9, "from_the_nearest_Rh_site_A": 0.03, "Bader_charge_e": 1.64}, "emptiest_Rh_site_before_it_was_emptied": {"height_A": 2.2, "neighbours_A": {"Rh": [2.68, 2.68, 2.68, 2.69, 2.69, 2.69, 2.69, 2.69, 2.69, 2.69, 2.69, 2.69]}, "next_atom_beyond_those_A": 3.8, "Voronoi_volume_A3": 13.7}, "nearest_atom_to_that_site_now_A": 2.64, "Ta_to_that_A": 5.37, "over_the_lowest_form_eV": {"r²SCAN": 0.0}}, {"form": "B", "Ta": {"height_A": 0.0, "neighbours_A": {"Rh": [2.67, 2.67, 2.67, 2.67, 2.67, 2.67, 2.7, 2.7, 2.7, 2.74, 2.74, 2.74]}, "next_atom_beyond_those_A": 3.8, "Voronoi_volume_A3": 13.9, "from_the_nearest_Rh_site_A": 0.01, "Bader_charge_e": 1.64}, "emptiest_Rh_site_before_it_was_emptied": {"height_A": 0.0, "neighbours_A": {"Rh": [2.69, 2.69, 2.69, 2.69, 2.69, 2.69, 2.69, 2.69, 2.69, 2.69, 2.69, 2.69]}, "next_atom_beyond_those_A": 3.8, "Voronoi_volume_A3": 13.8}, "nearest_atom_to_that_site_now_A": 2.63, "Ta_to_that_A": 5.37, "over_the_lowest_form_eV": {"r²SCAN": 0.03}}, {"form": "C", "Ta": {"height_A": 0.0, "neighbours_A": {"Rh": [2.63, 2.63, 2.63, 2.65, 2.68, 2.68, 2.71, 2.71, 2.73, 2.74, 2.75]}, "next_atom_beyond_those_A": 3.71, "Voronoi_volume_A3": 14.8, "from_the_nearest_Rh_site_A": 0.08, "Bader_charge_e": 1.61}, "emptiest_Rh_site_before_it_was_emptied": {"height_A": 0.0, "neighbours_A": {"Rh": [2.69, 2.69, 2.69, 2.69, 2.69, 2.69, 2.69, 2.69, 2.69, 2.69, 2.69, 2.69]}, "next_atom_beyond_those_A": 3.8, "Voronoi_volume_A3": 13.8}, "nearest_atom_to_that_site_now_A": 2.6, "Ta_to_that_A": 2.6, "over_the_lowest_form_eV": {"r²SCAN": 0.33}}, {"form": "D", "Ta": {"height_A": 0.0, "neighbours_A": {"Rh": [2.67, 2.67, 2.67, 2.67, 2.68, 2.68, 2.69, 2.69, 2.71, 2.71, 2.71, 2.71]}, "next_atom_beyond_those_A": 3.8, "Voronoi_volume_A3": 13.7, "from_the_nearest_Rh_site_A": 0.01, "Bader_charge_e": 1.6}, "emptiest_Rh_site_before_it_was_emptied": {"height_A": 0.0, "neighbours_A": {"Rh": [2.69, 2.69, 2.69, 2.69, 2.69, 2.69, 2.69, 2.69, 2.69, 2.69, 2.69, 2.69]}, "next_atom_beyond_those_A": 3.8, "Voronoi_volume_A3": 13.8}, "nearest_atom_to_that_site_now_A": 2.64, "Ta_to_that_A": 4.64, "over_the_lowest_form_eV": {"r²SCAN": 0.47}}], "lowest_form_over_the_lowest_state_of_Ta_here_eV": {"r²SCAN": 1.41, "PBEsol": 1.67, "RPBE": 1.35}, "main_hops": [{"hop": 1, "between_forms": ["C", "C"], "atoms_that_move_A": [["Ta", 2.52]], "Ta_at_the_top": {"height_A": 0.0, "neighbours_A": {"Rh": [2.39, 2.49, 2.49, 2.51, 2.85, 2.85, 2.85, 2.85]}, "next_atom_beyond_those_A": 3.42, "Voronoi_volume_A3": 17.0, "Bader_charge_e": 1.61}, "top_over_its_two_ends_eV": {"r²SCAN": [1.52, 1.52]}, "top_over_the_lowest_form_eV": {"r²SCAN": 1.85}}, {"hop": 2, "between_forms": ["C", "B"], "atoms_that_move_A": [["Rh", 2.57]], "Rh_at_the_top": {"height_A": 0.0, "neighbours_A": {"Rh": [2.39, 2.48, 2.48, 2.53, 2.84, 2.84, 2.85, 2.86]}, "next_atom_beyond_those_A": 3.4, "Voronoi_volume_A3": 17.0, "Bader_charge_e": 0.06}, "top_over_its_two_ends_eV": {"r²SCAN": [1.53, 1.83]}, "top_over_the_lowest_form_eV": {"r²SCAN": 1.85}}, {"hop": 3, "between_forms": ["B", "D"], "atoms_that_move_A": [["Rh", 2.63]], "Rh_at_the_top": {"height_A": 0.0, "neighbours_A": {"Rh": [2.39, 2.48, 2.48, 2.52, 2.84, 2.85, 2.87, 2.87]}, "next_atom_beyond_those_A": 3.43, "Voronoi_volume_A3": 17.1, "Bader_charge_e": 0.06}, "top_over_its_two_ends_eV": {"r²SCAN": [1.92, 1.48]}, "top_over_the_lowest_form_eV": {"r²SCAN": 1.95}}], "lowest_route_along_[1-10]": {"hops_in_a_repeat": 9, "repeat_A": {"[1-10]": 2.69, "[11-2]": 0.0}, "highest_hop": 3, "migration_barrier_eV": {"r²SCAN": 1.95, "PBEsol": 2.02, "RPBE": 1.75}}, "lowest_route_along_[11-2]": {"hops_in_a_repeat": 9, "repeat_A": {"[1-10]": 1.34, "[11-2]": 2.33}, "highest_hop": 3, "migration_barrier_eV": {"r²SCAN": 1.95, "PBEsol": 2.02, "RPBE": 1.75}}}, {"defect": "Ta as an interstitial, or on a site beside an interstitial Rh atom", "not_calculated": "The learned potential put this defect's forms, and any routes that it found, over 1 eV above another's."}], "result": {"in the perfect crystal": {"carried_in_r²SCAN_by": "Ta in place of Rh, with one Rh vacancy", "activation_energy_eV": {"r²SCAN": 3.71, "PBEsol": 4.05, "RPBE": 3.45}}, "along [1-10]": {"carried_in_r²SCAN_by": "Ta in place of Rh, with one Rh vacancy", "activation_energy_eV": {"r²SCAN": 3.36, "PBEsol": 3.69, "RPBE": 3.11}}, "along [11-2]": {"carried_in_r²SCAN_by": "Ta in place of Rh, with one Rh vacancy", "activation_energy_eV": {"r²SCAN": 3.36, "PBEsol": 3.69, "RPBE": 3.11}}, "segregation_energy_eV_negative_if_bound": {"r²SCAN": -0.08, "PBEsol": -0.08, "RPBE": -0.07}, "easiest_top_over_the_lowest_state_in_the_perfect_crystal_eV": {"r²SCAN": 3.28, "PBEsol": 3.61, "RPBE": 3.04}, "easiest_direction_less_the_perfect_crystal_eV": {"r²SCAN": -0.35, "PBEsol": -0.36, "RPBE": -0.34}, "agreement": "The methods agree on the sign. In r²SCAN, PBEsol and RPBE the activation energy is lower along the boundary. They span 0.02 eV, or 6% of the largest.", "with_the_segregation_energy_counted": {"about": "That difference plus the segregation energy is the change in the activation energy of the flux of Ta, while it's dilute and in equilibrium with the perfect crystal. A strongly bound one soon fills its sites, and then gains less.", "easiest_direction_less_the_perfect_crystal_eV": {"r²SCAN": -0.43, "PBEsol": -0.44, "RPBE": -0.41}, "agreement": "The methods agree on the sign. In r²SCAN, PBEsol and RPBE that flux has a lower activation energy along the boundary. They span 0.03 eV, or 7% of the largest."}, "log10_rates": {"about": "The common logarithm of (kT/h) exp(−E/kT), per second, with that activation energy as E. The prefactor is assumed, and entropies and correlation are left out, so it may be off by a few powers of ten.", "at_100_C": {"easiest direction": {"r²SCAN": -32.5, "PBEsol": -36.9, "RPBE": -29.1, "spread": 7.8}, "perfect crystal": {"r²SCAN": -37.2, "PBEsol": -41.8, "RPBE": -33.7, "spread": 8.1}}, "at_400_C": {"easiest direction": {"r²SCAN": -12.0, "PBEsol": -14.5, "RPBE": -10.1, "spread": 4.4}, "perfect crystal": {"r²SCAN": -14.6, "PBEsol": -17.2, "RPBE": -12.7, "spread": 4.5}}}}, "structures": {"of": "Ta in place of Rh, with one Rh vacancy, at the boundary, relaxed in r²SCAN", "cell_A": [[8.0623, 4.6548, 0.0], [-8.0623, 4.6548, 0.0], [0.0, 0.0, 26.3366]], "boundary_at_z_A": 13.17, "symbols": "Rh Rh Rh Rh Rh Rh Rh Rh Rh Rh Rh Rh Rh Rh Rh Rh Rh Rh Rh Rh Rh Rh Rh Rh Rh Rh Rh Rh Rh Rh Rh Rh Rh Rh Rh Rh Rh Rh Rh Rh Rh Rh Rh Rh Rh Rh Rh Rh Rh Rh Rh Rh Rh Rh Rh Rh Rh Rh Rh Rh Rh Rh Rh Rh Rh Rh Rh Rh Rh Rh Rh Rh Rh Rh Rh Rh Rh Rh Rh Rh Rh Rh Rh Rh Rh Rh Rh Rh Rh Rh Rh Rh Rh Rh Rh Rh Rh Rh Rh Rh Rh Rh Rh Rh Rh Rh Rh Rh Rh Rh Rh Rh Rh Rh Rh Rh Rh Rh Rh Rh Rh Rh Rh Rh Rh Rh Rh Rh Rh Rh Rh Rh Rh Rh Rh Rh Rh Rh Rh Rh Rh Rh Ta", "lowest_form_A": [[-3.36, 5.82, 0.0], [-2.02, 3.49, 0.0], [-0.67, 5.82, 0.0], [0.67, 8.15, 0.0], [0.67, 3.49, 0.0], [2.02, 5.82, 0.0], [3.36, 8.15, 0.0], [2.02, 1.16, 0.0], [3.36, 3.49, 0.0], [4.7, 5.82, 0.0], [6.05, 3.49, 0.0], [7.39, 5.82, 0.0], [-4.71, 5.04, 2.2], [-2.02, 6.59, 4.39], [-3.36, 5.81, 6.59], [-4.71, 5.03, 8.8], [-3.39, 5.81, 13.17], [-2.02, 6.59, 15.36], [-4.71, 5.04, 17.56], [-3.36, 5.82, 19.75], [-2.02, 6.59, 21.94], [-4.7, 5.04, 24.14], [-3.36, 2.71, 2.2], [-0.68, 4.26, 4.4], [-2.02, 3.47, 6.57], [-3.38, 2.7, 8.8], [-0.68, 4.26, 10.97], [-2.03, 3.48, 13.16], [-0.68, 4.26, 15.37], [-3.36, 2.71, 17.55], [-2.02, 3.49, 19.75], [-0.68, 4.27, 21.95], [-3.36, 2.72, 24.14], [-2.02, 5.04, 2.2], [0.67, 6.59, 4.39], [-0.67, 5.82, 6.59], [-2.01, 5.04, 8.79], [0.71, 6.59, 10.97], [-0.66, 5.8, 13.17], [0.67, 6.6, 15.36], [-2.02, 5.04, 17.55], [-0.68, 5.82, 19.75], [0.67, 6.59, 21.95], [-2.02, 5.04, 24.14], [-0.67, 7.37, 2.2], [2.02, 8.92, 4.39], [0.69, 8.15, 6.57], [-0.68, 7.38, 8.79], [2.03, 8.89, 10.97], [0.67, 8.14, 13.16], [2.02, 8.92, 15.36], [-0.67, 7.37, 17.55], [0.67, 8.14, 19.75], [2.01, 8.92, 21.95], [-0.67, 7.37, 24.14], [-0.67, 2.71, 2.2], [2.01, 4.27, 4.39], [0.67, 3.49, 6.59], [-0.68, 2.72, 8.79], [2.03, 4.29, 10.97], [0.66, 3.49, 13.17], [2.01, 4.27, 15.36], [-0.68, 2.71, 17.55], [0.67, 3.49, 19.75], [2.01, 4.27, 21.95], [-0.67, 2.71, 24.13], [0.67, 5.04, 2.2], [3.36, 6.59, 4.39], [2.01, 5.82, 6.59], [0.68, 5.05, 8.8], [2.04, 5.82, 13.14], [3.36, 6.59, 15.34], [0.67, 5.04, 17.56], [2.01, 5.82, 19.75], [3.36, 6.59, 21.95], [0.67, 5.04, 24.14], [2.02, 7.37, 2.2], [4.7, 8.92, 4.39], [3.36, 8.14, 6.59], [2.03, 7.36, 8.81], [4.68, 8.88, 10.97], [3.35, 8.11, 13.14], [4.7, 8.91, 15.36], [2.02, 7.37, 17.55], [3.36, 8.14, 19.75], [4.7, 8.92, 21.95], [2.01, 7.37, 24.14], [0.67, 0.39, 2.2], [3.36, 1.94, 4.4], [2.02, 1.16, 6.59], [0.67, 0.38, 8.79], [3.35, 1.94, 10.97], [2.01, 1.16, 13.16], [3.35, 1.94, 15.37], [0.67, 0.38, 17.55], [2.01, 1.16, 19.75], [3.36, 1.94, 21.94], [0.67, 0.39, 24.13], [2.01, 2.72, 2.2], [4.7, 4.26, 4.39], [3.34, 3.5, 6.57], [2.02, 2.72, 8.79], [4.67, 4.3, 10.97], [3.35, 3.49, 13.16], [4.69, 4.26, 15.36], [2.01, 2.72, 17.55], [3.36, 3.49, 19.75], [4.7, 4.27, 21.95], [2.01, 2.71, 24.13], [3.36, 5.04, 2.2], [6.04, 6.59, 4.39], [4.69, 5.81, 6.59], [3.35, 5.06, 8.81], [6.01, 6.59, 10.97], [4.67, 5.84, 13.14], [6.04, 6.59, 15.36], [3.35, 5.04, 17.55], [4.7, 5.82, 19.75], [6.04, 6.59, 21.95], [3.36, 5.04, 24.14], [4.7, 2.71, 2.2], [7.39, 4.26, 4.4], [6.04, 3.49, 6.59], [4.69, 2.71, 8.79], [7.38, 4.26, 10.97], [6.05, 3.51, 13.17], [7.4, 4.26, 15.37], [4.7, 2.72, 17.55], [6.04, 3.49, 19.75], [7.39, 4.26, 21.94], [4.7, 2.71, 24.14], [6.05, 5.04, 2.2], [8.73, 6.59, 4.39], [7.38, 5.81, 6.59], [6.03, 5.05, 8.8], [8.73, 6.59, 10.97], [7.38, 5.81, 13.17], [8.73, 6.59, 15.37], [6.04, 5.04, 17.56], [7.39, 5.82, 19.75], [8.73, 6.59, 21.94], [6.05, 5.04, 24.14], [-2.02, 6.59, 11.0]], "top_of_the_easiest_route_A": [[-3.36, 5.82, 0.0], [-2.02, 3.49, 0.0], [-0.67, 5.82, 0.0], [0.67, 8.15, 0.0], [0.67, 3.49, 0.0], [2.02, 5.82, 0.0], [3.36, 8.15, 0.0], [2.02, 1.16, 0.0], [3.36, 3.49, 0.0], [4.7, 5.82, 0.0], [6.05, 3.49, 0.0], [7.39, 5.82, 0.0], [-4.7, 5.04, 2.2], [-2.02, 6.59, 4.39], [-3.37, 5.82, 6.6], [-4.7, 5.04, 8.8], [-2.02, 6.61, 10.98], [-2.02, 6.61, 15.36], [-4.71, 5.03, 17.54], [-3.37, 5.82, 19.74], [-2.02, 6.59, 21.95], [-4.7, 5.04, 24.13], [-3.36, 2.72, 2.2], [-0.67, 4.26, 4.39], [-2.02, 3.49, 6.59], [-3.37, 2.7, 8.77], [-0.66, 4.25, 10.97], [-1.96, 3.48, 13.17], [-0.66, 4.25, 15.37], [-3.37, 2.7, 17.57], [-2.02, 3.49, 19.75], [-0.67, 4.26, 21.94], [-3.36, 2.72, 24.13], [-2.02, 5.04, 2.2], [0.67, 6.59, 4.38], [-0.68, 5.82, 6.57], [-2.01, 5.04, 8.78], [0.62, 6.57, 10.9], [-0.69, 5.78, 13.17], [0.62, 6.57, 15.44], [-2.01, 5.05, 17.56], [-0.68, 5.82, 19.77], [0.67, 6.59, 21.95], [-2.02, 5.04, 24.13], [-0.67, 7.37, 2.2], [2.01, 8.92, 4.39], [0.67, 8.15, 6.58], [-0.66, 7.38, 8.74], [1.99, 8.88, 11.03], [1.5, 7.03, 13.17], [1.99, 8.88, 15.3], [-0.66, 7.38, 17.6], [0.67, 8.15, 19.76], [2.01, 8.92, 21.94], [-0.67, 7.37, 24.14], [-0.67, 2.71, 2.2], [2.01, 4.27, 4.39], [0.67, 3.49, 6.58], [-0.68, 2.71, 8.78], [2.0, 4.27, 10.99], [0.7, 3.5, 13.17], [2.0, 4.27, 15.35], [-0.68, 2.71, 17.55], [0.67, 3.49, 19.76], [2.01, 4.27, 21.95], [-0.68, 2.71, 24.13], [0.67, 5.04, 2.2], [3.36, 6.59, 4.39], [2.02, 5.82, 6.58], [0.67, 5.04, 8.77], [3.32, 6.58, 11.03], [3.32, 6.58, 15.3], [0.67, 5.04, 17.57], [2.02, 5.82, 19.76], [3.36, 6.59, 21.95], [0.67, 5.04, 24.14], [2.01, 7.37, 2.2], [4.7, 8.92, 4.39], [3.36, 8.14, 6.58], [2.02, 7.37, 8.78], [4.73, 8.94, 10.96], [3.55, 8.25, 13.17], [4.73, 8.94, 15.37], [2.02, 7.37, 17.56], [3.36, 8.14, 19.75], [4.7, 8.92, 21.94], [2.01, 7.37, 24.14], [0.67, 0.39, 2.2], [3.36, 1.94, 4.39], [2.01, 1.17, 6.59], [0.68, 0.38, 8.8], [3.34, 1.93, 10.99], [1.98, 1.14, 13.17], [3.34, 1.93, 15.34], [0.68, 0.38, 17.54], [2.01, 1.17, 19.74], [3.36, 1.94, 21.94], [0.67, 0.38, 24.14], [2.02, 2.71, 2.2], [4.7, 4.27, 4.39], [3.36, 3.49, 6.59], [2.0, 2.72, 8.76], [4.69, 4.28, 10.98], [3.35, 3.54, 13.17], [4.69, 4.28, 15.35], [2.0, 2.72, 17.58], [3.36, 3.49, 19.75], [4.7, 4.27, 21.94], [2.01, 2.71, 24.13], [3.36, 5.04, 2.2], [6.04, 6.59, 4.39], [4.7, 5.81, 6.6], [3.35, 5.04, 8.8], [6.03, 6.58, 10.98], [4.7, 5.81, 13.17], [6.03, 6.59, 15.36], [3.35, 5.04, 17.54], [4.7, 5.81, 19.74], [6.04, 6.59, 21.95], [3.36, 5.04, 24.14], [4.7, 2.71, 2.2], [7.39, 4.26, 4.39], [6.04, 3.49, 6.58], [4.7, 2.72, 8.79], [7.4, 4.25, 10.99], [6.1, 3.51, 13.17], [7.4, 4.25, 15.35], [4.7, 2.72, 17.55], [6.04, 3.49, 19.76], [7.39, 4.26, 21.95], [4.7, 2.71, 24.14], [6.04, 5.04, 2.2], [8.73, 6.59, 4.39], [7.39, 5.81, 6.59], [6.05, 5.04, 8.79], [8.73, 6.58, 10.98], [7.41, 5.8, 13.17], [8.73, 6.58, 15.35], [6.05, 5.04, 17.55], [7.39, 5.81, 19.75], [8.73, 6.59, 21.95], [6.04, 5.04, 24.13], [-3.35, 5.89, 13.17]]}, "run_times": ["search for forms and paths on the learned potential PET-MAD, 15 runs (107 to 144 atoms): 2 to 3,156 s each on 8 vCPUs (AMD EPYC, Intel Xeon).", "search for forms and paths on the learned potential PET-MAD, 2 runs (143 to 145 atoms): 600 to 5,855 s each on 16 vCPUs (AMD EPYC, Intel Xeon).", "force constants on the learned potential PET-MAD, from which DFT's optimiser starts, 7 runs (143 to 144 atoms): 35 to 118 s each on 8 vCPUs (AMD EPYC, Intel Xeon).", "r²SCAN relaxations of forms, paths and saddles in the DFT code, 10 runs (143 to 144 atoms): 10 to 47 s each on one H100.", "r²SCAN single point, with a search for lower electronic states, in the DFT code, 16 runs (107 to 144 atoms): 33 to 74 s each on one H100.", "PBEsol stresses of the perfect crystal, for its lattice, in the DFT code (1 atoms): 6 s on 16 vCPUs (AMD EPYC).", "PBEsol single point, with a search for lower electronic states, in the DFT code, 4 runs (143 to 144 atoms): 26 to 29 s each on one H100.", "RPBE stresses of the perfect crystal, for its lattice, in the DFT code (1 atoms): 5 s on 16 vCPUs (AMD EPYC).", "RPBE single point, with a search for lower electronic states, in the DFT code, 4 runs (143 to 144 atoms): 30 to 35 s each on one H100.", "r²SCAN single point, with a search for lower electronic states, in the DFT code, 2 runs (108 to 144 atoms): 39 to 54 s each on one H200.", "PBEsol single point, with a search for lower electronic states, in the DFT code (144 atoms): 29 s on one H200.", "RPBE single point, with a search for lower electronic states, in the DFT code (144 atoms): 31 s on one H200.", "r²SCAN relaxations of forms, paths and saddles in the DFT code, 8 runs (107 to 108 atoms): 324 to 1,545 s each on 8 vCPUs (AMD EPYC 9755, Intel Xeon, Intel Xeon Platinum 8259CL).", "PBEsol single point, with a search for lower electronic states, in the DFT code, 4 runs (107 to 108 atoms): 139 to 606 s each on 8 vCPUs (AMD EPYC, AMD EPYC 9755).", "RPBE single point, with a search for lower electronic states, in the DFT code, 4 runs (107 to 108 atoms): 259 to 507 s each on 8 vCPUs (AMD EPYC, AMD EPYC 9755)."]}